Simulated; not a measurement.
{"property": "cleavage", "host": "InP", "host_structure": "zinc-blende", "plane": "(1 1 0)", "series": ["The cleavage of zinc-blende InP", "The cleavage of zinc-blende crystals on (1 1 0)"], "definition": "The work of separation is the energy to part the crystal at a cut, per unit area, and so is the sum of the two new faces' energies. The rigid one moves the two sides apart with no atom relaxed, and the traction is its slope with the opening. The cut is the one with the lowest relaxed work that was found in the plane's own cell, and the lowest work also counts any wider cell that was searched. Griffith's toughness is the stress intensity at which a sharp mode-I crack on this plane releases the lowest work, by anisotropic elasticity in plane strain. It is given as a range over the directions of the crack's front. It leaves out lattice trapping and plastic flow, so a ductile metal's real toughness is far higher. The z axis is the plane's normal, so a slab's upper face is (1 1 0).", "method": "r²SCAN in VASP 6.6.1 (a patched build), on 18 atoms that are 18.8 Å thick, in a cell of 4.18 × 5.91 Å, with about 12.5 Å of vacuum once they're apart. The learned potential PET-MAD ranked 2 cuts of the plane's own cell, and searched the lowest for other forms, in 34 relaxations from shakes and bursts of heat. It searched 3 doubled cells and the 2×2 one likewise, for reconstructions and stepped cuts, in 1619 more. r²SCAN then relaxed the starts that are listed, and every value and structure here is DFT's. No atom was added or removed, and a reconstruction of a longer period would be missed. Proposed forms in which a layer peels off were left out, since in a metastable crystal they begin another phase. So were clean faces on which the search's heat or hard shakes had put an atom on another element's site, or sunk one metal below another, which takes diffusion. The slab's middle, with 6 of its atoms, was held as in the crystal. The rest was relaxed on 20 k-points, and the energy is on 50 k-points, with Gaussian smearing of 0.1 eV and, where its faces differ, a dipole correction. A relaxation had that only if the slab has a gap and its two vacuum levels differ by over 1 eV. The closed cell has the same points in the plane, and its cut was opened by lengthening its third vector, with fewer points along that as it opens. All values are from plane waves to 600 eV and the PAW datasets In_d_GW and P_h. Stresses were corrected for the basis's Pulay stress. Moments, parallel on each face, were tried on the atoms that lose bonds, in the rigid cut and in any low slab with a gap under 0.6 eV. A magnetic state is given if it's over 4 meV lower, so where moments are just setting in, a traction can be too high by a few per cent of the peak. PBEsol and r²SCAN+rVV10 repeated the key energies, and the traction at r²SCAN's peak, as single points on its structures, strained to their own lattices, but for r²SCAN+rVV10, which is on r²SCAN's. HSE06 repeated the relaxed work on the unstrained structures and 12 k-points, with r²SCAN's change to the finer mesh added. The other functionals had the starting moments of r²SCAN's magnetic states, and tried no others. Bader's charges are from critic2. Neighbours are listed out to 3.12 Å, or to 1.22 times the nearest one's distance if that is more, and gaps are those on the k-mesh. There is no spin–orbit coupling, zero-point motion or temperature.", "known_errors": "On the cases calculated so far, the main method missed its check against published measurements, most of them taken from abstracts or at second hand: Griffith's toughness was off by 31% (0.18 MPa√m) at the median of 37 measured planes of brittle crystals, and too low in 25, and the order was right in 92% of the pairs whose measurements differ by over 30%. The plane of lowest toughness was one that is seen to cleave most readily in 36 of 47 crystals. In a sample of planes, a finer k-mesh or a thicker slab moved the work by under 1%, but by 3% where a face reconstructs deeply. Single points in a second code, our DFT code, on the same structures gave most works within 2%, and all within about 4%. With dispersion a slab still attracts its images: twice the vacuum raised such functionals' works by up to 0.013 J/m², which is 3% of a layered crystal's. A harder search of the wider cells was then added wherever a wider form competes, except in metallic elements, but such a plane may have a still lower one. The traction is that of the cut of the lowest rigid work, and on the learned potential another cut's peak is over 10% lower in 4% of planes.", "rigid_work_of_separation_J_per_m2": {"r2SCAN": 2.26, "PBEsol": 2.2, "r2SCAN+rVV10": 2.51}, "relaxed_work_of_separation_J_per_m2": {"r2SCAN": 1.44, "PBEsol": 1.386, "r2SCAN+rVV10": 1.686, "HSE06": 1.363}, "agreement_on_the_lowest_work": "The methods span 0.323 J/m², or 22% of their mean size.", "peak_traction_GPa": {"r2SCAN": 14.4, "PBEsol": 14.3, "r2SCAN+rVV10": 15.1}, "agreement_on_the_traction": "The methods span 0.8 GPa, or 5% of their mean size.", "opening_at_the_peak_r2SCAN_ang": 0.64, "Griffith_toughness_r2SCAN_MPa_sqrt_m": [0.357, 0.387], "stiffness_along_the_normal_r2SCAN_GPa": 121, "cut": {"bonds_broken_in_the_cell": "2 In–P of 2.56 Å", "outermost_atoms": "1 In + 1 P on both faces", "gap_between_its_atomic_planes_ang": 2.09, "bonds_broken_per_nm2": 8.1, "rigid_work_per_broken_bond_r2SCAN_eV": 1.74}, "perfect_crystal_r2SCAN": {"space_group": "F-43m (216)", "conventional_cell_to_which_the_indices_refer": {"a_ang": 5.906}, "gap_eV": 1.02, "atoms": [{"element": "In", "neighbours_ang": "4 P at 2.558", "bader_charge_e": 0.95}, {"element": "P", "neighbours_ang": "4 In at 2.558", "bader_charge_e": -0.95}]}, "rigid_opening_r2SCAN": {"columns": ["opening_ang", "energy_J_per_m2", "traction_GPa", "gap_eV"], "rows": ["0 | 0.0 | 0.02 | 1.02", "0.15 | 0.058 | 7.16 | 0.96", "0.3 | 0.201 | 11.5 | 0.9", "0.45 | 0.391 | 13.6 | 0.85", "0.6 | 0.604 | 14.4 | 0.8", "0.64 | 0.662 | 14.4 | 0.79", "0.8 | 0.891 | 14.0 | 0.75", "1.05 | 1.22 | 12.2 | 0.66", "1.4 | 1.588 | 8.79 | 0.56", "1.9 | 1.922 | 4.72 | 0.48", "2.6 | 2.138 | 1.75 | 0.46", "3.6 | 2.229 | 0.38 | 0.5", "apart | 2.26 | – | 0.57"]}, "starts_on_the_coarser_mesh_r2SCAN": [{"start": "the rigid cut", "work_J_per_m2": 1.44, "ended": "as the one given"}, {"start": "a shake of the best", "work_J_per_m2": 1.44}], "relaxed_slab_r2SCAN": {"slab_gap_eV": 1.3, "ionisation_energy_of_the_highest_filled_level_which_may_be_a_surface_state_eV": 5.39, "outermost_atoms_of_either_face": [{"element": "P", "depth_ang": 0.0, "moved_outwards_ang": 0.22, "moved_sideways_ang": 0.17, "neighbours_ang": "2 In at 2.513, 1 In at 2.569", "bader_charge_e": -0.81}, {"element": "In", "depth_ang": 0.65, "moved_outwards_ang": -0.43, "moved_sideways_ang": 0.41, "neighbours_ang": "2 P at 2.513, 1 P at 2.524", "bader_charge_e": 0.86}, {"element": "In", "depth_ang": 2.22, "moved_outwards_ang": 0.09, "moved_sideways_ang": 0.01, "neighbours_ang": "3 P at 2.564, 1 P at 2.594", "bader_charge_e": 0.92}, {"element": "P", "depth_ang": 2.32, "moved_outwards_ang": -0.01, "moved_sideways_ang": 0.01, "neighbours_ang": "1 In at 2.524, 2 In at 2.561, 1 In at 2.576", "bader_charge_e": -0.94}], "structure": {"cell_ang": [[4.176, 0.0, 0.0], [0.0, 5.906, 0.0], [0.0, 0.0, 29.2]], "atoms_ang": ["In 2.088 3.361 6.681", "P 0.000 -1.309 6.028", "In 4.176 5.897 8.245", "P 2.088 1.470 8.353", "In 6.265 8.874 10.449", "P 4.176 4.456 10.402", "In 8.353 11.813 12.515", "P 6.265 7.383 12.515", "In 10.441 14.766 14.603", "P 8.353 10.336 14.603", "In 12.529 17.719 16.691", "P 10.441 13.289 16.691", "In 14.617 20.687 18.757", "P 12.529 16.269 18.803", "In 16.706 23.616 20.961", "P 14.617 19.189 20.853", "In 18.794 26.986 22.524", "P 16.706 22.317 23.177"]}}, "run_times": ["r²SCAN relaxation of the crystal, in VASP (2 atoms): 186 s on 16 vCPUs (AMD EPYC).", "a search of cuts and their faces on the learned potential PET-MAD (18 atoms): 101 s on 16 vCPUs (AMD EPYC).", "r²SCAN relaxation of a slab, in VASP (18 atoms): 1,038 s on 16 vCPUs (AMD EPYC).", "r²SCAN relaxation of a slab, from a shake, in VASP (18 atoms): 739 s on 16 vCPUs (AMD EPYC).", "r²SCAN single point of the closed cell, in VASP, 2 runs (18 atoms): 214 to 424 s each on 16 vCPUs (AMD EPYC, Intel Xeon).", "r²SCAN single point of a slab, in VASP, 3 runs (18 atoms): 197 to 2,127 s each on 16 vCPUs (AMD EPYC, Intel Xeon).", "r²SCAN single point of a partly opened cut, in VASP, 11 runs (18 atoms): 401 to 922 s each on 16 vCPUs (AMD EPYC, Intel Xeon).", "PBEsol relaxation of the crystal, in VASP (2 atoms): 40 s on 16 vCPUs (AMD EPYC).", "PBEsol single point of the closed cell, in VASP (18 atoms): 258 s on 16 vCPUs (AMD EPYC).", "PBEsol single point of a slab, in VASP, 2 runs (18 atoms): 320 to 332 s each on 16 vCPUs (AMD EPYC, Intel Xeon).", "PBEsol single point of a partly opened cut, in VASP (18 atoms): 256 s on 16 vCPUs (AMD EPYC).", "r²SCAN+rVV10 single point of the closed cell, in VASP (18 atoms): 482 s on 16 vCPUs (AMD EPYC).", "r²SCAN+rVV10 single point of a slab, in VASP, 2 runs (18 atoms): 745 to 753 s each on 16 vCPUs (AMD EPYC).", "r²SCAN+rVV10 single point of a partly opened cut, in VASP (18 atoms): 1,169 s on 16 vCPUs (Intel Xeon).", "HSE06 single point of the closed cell, in VASP (18 atoms): 2,105 s on 32 vCPUs (Intel Xeon).", "HSE06 single point of a slab, in VASP (18 atoms): 2,879 s on 32 vCPUs (AMD EPYC).", "a search of faces in a wider cell on the learned potential PET-MAD, 4 runs (36 to 72 atoms): 887 to 3,654 s each on 16 vCPUs (AMD EPYC).", "r²SCAN phonons and stiffness of the unstrained crystal, in VASP (32 atoms): 2,566 s on 32 vCPUs (AMD EPYC)."]}